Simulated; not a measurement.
{"material": "I-4 Ni₃P(100) on Pm-3m SrTiO₃(100)", "family": "metals on semiconductors and insulators", "design": {"substrate": "SrTiO3", "film": "Ni3P", "fit": 1}, "method": "One abrupt interface between two stoichiometric slabs in vacuum, at 0 K, with the film strained to the substrate. Indices are on the axes of each space group's standard setting. Each crystal was relaxed beforehand in r²SCAN+rVV10 in VASP. The learned potential PET-MAD ranked its faces and endings, and with D3 chose the arrangement, and but for magnetic metals and some other magnets set the film's thinning and inner displacements and each slab's far face, which DFT holds as they are. r²SCAN+rVV10 in our DFT code (PAW, 480 eV, dipole correction) relaxed up to 6 Å on each side of the interface, and the same atoms of each slab alone, for up to three pairs of endings. The values are those of the pair with the highest work of separation less the cost of its two cuts, which is the potential's less what the bare slabs gain in DFT. Band edges are those of the unstrained bulk crystals in HSE06, plus any spin–orbit shift from r²SCAN in VASP, lined up by the atoms' potentials in each slab's middle, and followed to the interface along any field there.", "check_against_measurements": {"summary": "The barriers were compared with published measurements on 249 pairs, whatever face was measured and with a pair's two barriers related by its measured gap, and were 0.45 eV off for electrons and 0.53 for holes (root mean square), with the largest misses on wide gaps. Their differences between two substrates under one metal beat predicting none, though for electrons only narrowly without the gaps of over 5 eV, but those between two metals on one substrate didn't: they were 0.44 eV off against 0.38, though 70% of those measured at 0.2 eV or more had the right sign. The works were compared with those of 62 pairs, mostly from liquid drops on ceramics or glass and then raised by 28% (the median by which the solid metals' calculated surface energies exceed their liquids' measured surface tensions), and were 0.76 J/m² too high on average, most of all on nitrides, SiC and diamond, and their differences were worse than predicting none (1.04 against 0.54 J/m²). The dipole is unchecked. Where two metals' barriers were calculated to differ by 0.65 eV or more, the measured difference was typically a third of that, so a ranking of metals is the calculation's, and may not hold in real contacts. The 25 electron barriers that were calculated at 0.6 eV or less, with 1.5 eV or more for holes, were 0.5 eV too low on average. About a fifth of the library was added after this comparison: most of its magnets, ordered alloys and semimetals, every crystal of over 24 atoms, and those with Pr, Nd or a noble gas. Eleven electron barriers with those metals, seven of them Cr's, were then 0.77 eV off, or 0.43 without Cr on BN, which was 2.2 eV too low. Three more were stopped unfinished.", "properties": {"electron barrier": {"bar": "missed, with an error in a change of substrate of 0.63 eV, against a bar of 0.40 and 1.31 for predicting no change", "least_change_taken_as_resolved": "0.65 eV"}, "hole barrier": {"bar": "missed, with an error in a change of substrate of 0.80 eV, against a bar of 0.40 and 1.71 for predicting no change", "least_change_taken_as_resolved": "0.8 eV"}}, "failed": {"a barrier's change between two metals on one substrate": "an error of 0.44 eV, against a bar of 0.40 and 0.38 for predicting no change", "work of separation": "an error in a change of 1.04 J/m², against a bar of 0.45 and 0.54 for predicting no change"}}, "known_limit": "Against measurements of liquid metals on crystals with a gap, this method's works of separation did worse than predicting no change. They are those of ideal, clean faces, and can be many times the measured ones, above all on diamond, SiC and nitrides.", "warnings": ["Nothing tests how far the two crystals would react in time, or whether this interface could be grown. Other faces, endings or oxygen contents can give very different values."], "caution": "Some of these results are doubtful; see the notes after them.", "substrate": {"formula": "SrTiO3", "space_group": "Pm-3m", "lattice_lengths_A": [3.902, 3.902, 3.902], "face": "(100)", "cells_in_the_ending": 1, "outer_planes_before_relaxing": "TiO₂, SrO at 2.0 Å", "on_the_relaxed_bare_face": "each element's outermost atom lies at a depth of 0.0 Å for O, 0.1 Å for Ti and 1.8 Å for Sr", "hse06_gap_eV": 3.34, "r2scan_rvv10_gap_without_spin_orbit_coupling_eV": 2.27, "spin_orbit_coupling_included": true, "bare_ionisation_energy_eV": 7.17, "bare_electron_affinity_eV": 3.83}, "film": {"formula": "Ni3P", "space_group": "I-4", "lattice_lengths_A": [8.844, 8.844, 4.317], "face": "(100)", "cells_in_the_ending": 1, "outer_planes_before_relaxing": "Ni₂, NiP at 0.7 Å, NiP at 1.3 Å, Ni₂ at 1.9 Å (the cut goes through a plane of Ni₃, and leaves it partly filled, with Ni₂)", "on_the_relaxed_bare_face": "each element's outermost atom lies at a depth of 0.0 Å for Ni and 0.3 Å for P", "note": "The lattice lengths are the unstrained crystal's, and the bare levels the strained film's.", "bare_work_function_eV": 4.74}, "fit": "2 cells of Ni₃P(100) on 5 of SrTiO₃(100), with [010] along [012], in 76.1 Å² and 221 atoms; the film is strained by +1.1% and −1.4% in the plane and +0.4% along its normal", "values": {"electron_barrier_eV": 0.44, "hole_barrier_eV": 2.9, "work_of_separation_J_per_m2": 1.53, "shortest_distance_across_A": 1.88, "interface_dipole_eV": 0.48}, "standard_errors": {"work_of_separation_J_per_m2": 0.1, "electron_barrier_eV": 0.2, "hole_barrier_eV": 0.2, "interface_dipole_eV": 0.21, "shortest_distance_across_A": 0.09}, "definitions": {"electron_barrier_eV": "The substrate's conduction edge less the Fermi level.", "hole_barrier_eV": "The Fermi level less the substrate's valence edge.", "work_of_separation_J_per_m2": "The energy to part the interface into two relaxed slabs, with the film still strained.", "shortest_distance_across_A": "The shortest distance between an atom of the substrate and one of the film.", "interface_dipole_eV": "How far joining raises the film's levels against the substrate's, from where a common vacuum level puts them.", "standard_errors": "Rough allowances for tied endings, a field in a slab, charge in r²SCAN's bands or a semimetal's gap on the k-mesh. They aren't statistical, and leave out the method's own error."}, "search": ["the learned potential PET-MAD, with D3's dispersion, relaxed 96 placings of 6 pairs of endings, and has a work of separation of 1.63 J/m² for this one", "SrTiO₃ ends, before relaxing and in one cell of its face, in TiO₂, SrO at 2.0 Å", "Ni₃P ends, before relaxing and in one cell of its face, in Ni₂, NiP at 0.7 Å, NiP at 1.3 Å, Ni₂ at 1.9 Å (the cut goes through a plane of Ni₃, and leaves it partly filled, with Ni₂)"], "other_endings": ["in the same DFT with Ni₃P ending in NiP, Ni at 0.4 Å, Ni₂ at 0.8 Å, Ni at 1.2 Å, which ranks 0.11 J/m² behind: electron barrier 0.41 eV, hole barrier 2.92 eV, dipole +0.60 eV and work of separation 1.33 J/m², with a bare work function of 4.84 eV for Ni₃P and P–O nearest across (its joined cell's furthest atom, of P, moved 1.02 Å; less sure, for charge in r²SCAN's own bands)", "in the same DFT with Ni₃P ending in Ni, NiP at 0.4 Å, Ni at 0.7 Å, NiP at 1.3 Å (the cut goes through a plane of Ni₂, and leaves it partly filled, with Ni), which ranks 0.15 J/m² behind: electron barrier 0.37 eV, hole barrier 2.97 eV, dipole +0.59 eV and work of separation 1.38 J/m², with a bare work function of 4.79 eV for Ni₃P and Ni–O nearest across (its joined cell's furthest atom, of Ni, moved 0.56 Å; less sure, for charge in r²SCAN's own bands)", "another pair of endings ties with the first, in this ranking or in the potential's alone, so its values could have come first"], "bonding": "shortest distance across 1.88 Å (Ni–O, the film's atom first); contacts within 1.17 times their covalent radii and 0.7 Å of both atoms' shortest: Ni–O 10.5 per nm² at 1.88–2.15 Å, Ni–Ti 2.6 per nm² at 2.58–2.81 Å, P–Ti 5.3 per nm² at 2.62–2.96 Å", "structure": {"cell_A": [[3.902, 7.804, 0.0], [-7.804, 3.902, 0.0], [0.0, 0.0, 44.8]], "symbols": "Sr O Ti O O Sr O Ti O O Sr O Ti O O Sr O Ti O O Sr O Ti O O Sr O Ti O O Sr O Ti O O Sr O Ti O O Sr O Ti O O Sr O Ti O O Sr O Ti O O Sr O Ti O O Sr O Ti O O Sr O Ti O O Sr O Ti O O Sr O Ti O O Sr O Ti O O Sr O Ti O O Sr O Ti O O Sr O Ti O O Sr O Ti O O Sr O Ti O O Sr O Ti O O Sr O Ti O O Sr O Ti O O Ni Ni P Ni Ni P Ni Ni Ni Ni P Ni Ni P Ni Ni Ni Ni P Ni Ni P Ni Ni Ni Ni P Ni Ni P Ni Ni Ni Ni P Ni Ni P Ni Ni Ni Ni P Ni Ni P Ni Ni Ni Ni P Ni Ni P Ni Ni Ni Ni P Ni Ni P Ni Ni Ni Ni P Ni Ni P Ni Ni Ni Ni P Ni Ni P Ni Ni Ni Ni P Ni Ni P Ni Ni Ni Ni P Ni Ni P Ni Ni", "substrate_atoms": 125, "positions_from_the_learned_potential_A": [[-3.9, 3.9, 6.79], [-1.95, 5.85, 6.59], [-1.95, 5.85, 8.49], [-3.9, 5.85, 8.53], [-1.95, 3.9, 8.53], [-3.9, 3.9, 10.54], [-1.95, 5.85, 10.5], [-1.95, 5.85, 12.43], [-3.9, 5.85, 12.43], [-1.95, 3.9, 12.43], [-3.9, 3.9, 14.38], [-1.95, 5.85, 14.38], [-1.95, 5.85, 16.33], [-3.9, 5.85, 16.33], [-1.95, 3.9, 16.33], [-3.9, 3.9, 18.29], [-1.95, 5.85, 18.29], [-1.95, 5.87, 20.21], [-3.88, 5.84, 20.23], [-1.94, 3.89, 20.27], [-3.89, 3.94, 22.11], [-1.88, 5.88, 22.2], [-1.9, 5.86, 24.12], [-3.86, 5.98, 24.03], [-2.16, 3.86, 23.96], [-3.9, 7.81, 6.79], [-1.95, 9.75, 6.59], [-1.95, 9.76, 8.49], [-3.9, 9.75, 8.53], [-1.95, 7.8, 8.53], [-3.9, 7.8, 10.54], [-1.95, 9.75, 10.5], [-1.95, 9.76, 12.43], [-3.9, 9.76, 12.43], [-1.95, 7.8, 12.43], [-3.9, 7.8, 14.38], [-1.95, 9.76, 14.38], [-1.95, 9.76, 16.33], [-3.9, 9.76, 16.33], [-1.95, 7.8, 16.33], [-3.9, 7.8, 18.29], [-1.95, 9.76, 18.29], [-1.96, 9.76, 20.2], [-3.91, 9.75, 20.26], [-1.94, 7.79, 20.2], [-3.87, 7.83, 22.18], [-1.97, 9.65, 22.18], [-2.0, 9.93, 24.08], [-3.9, 9.83, 24.28], [-1.75, 7.78, 24.08], [-7.8, 3.9, 6.79], [-5.86, 5.85, 6.59], [-5.85, 5.85, 8.49], [-0.0, 1.95, 8.53], [-5.85, 3.9, 8.53], [-7.8, 3.9, 10.54], [-5.85, 5.85, 10.5], [-5.85, 5.85, 12.43], [0.0, 1.95, 12.43], [-5.85, 3.9, 12.43], [0.0, 0.0, 14.38], [-5.85, 5.85, 14.38], [-5.85, 5.85, 16.33], [0.0, 1.95, 16.33], [-5.85, 3.9, 16.33], [0.0, 0.0, 18.29], [-5.85, 5.85, 18.29], [-5.85, 5.87, 20.22], [-0.01, 1.95, 20.26], [-5.86, 3.89, 20.24], [-7.8, 3.91, 22.13], [-5.8, 5.9, 22.11], [-5.78, 5.94, 24.03], [-0.01, 1.9, 23.92], [-5.8, 3.91, 23.75], [0.0, 3.9, 6.79], [1.95, 5.85, 6.59], [1.95, 5.85, 8.49], [-0.0, 5.85, 8.53], [-5.85, 7.8, 8.53], [0.0, 3.9, 10.54], [1.95, 5.85, 10.5], [1.95, 5.85, 12.43], [0.0, 5.85, 12.43], [1.95, 3.9, 12.43], [0.0, 3.9, 14.38], [1.95, 5.85, 14.38], [1.95, 5.85, 16.33], [0.0, 5.85, 16.33], [1.95, 3.9, 16.33], [0.0, 3.9, 18.29], [1.95, 5.85, 18.29], [1.94, 5.87, 20.2], [0.01, 5.85, 20.24], [1.95, 3.93, 20.24], [-0.0, 3.91, 22.17], [1.93, 5.99, 22.27], [1.91, 5.82, 24.17], [-0.02, 5.52, 24.32], [-5.81, 7.8, 23.92], [0.0, 7.81, 6.79], [-1.95, 1.95, 6.59], [-1.95, 1.95, 8.49], [-0.0, 9.75, 8.53], [1.95, 7.8, 8.53], [0.0, 7.8, 10.54], [-1.95, 1.95, 10.5], [-1.95, 1.95, 12.43], [-3.9, 1.95, 12.43], [1.95, 7.8, 12.43], [0.0, 7.8, 14.38], [-1.95, 1.95, 14.38], [-1.95, 1.95, 16.33], [-3.9, 1.95, 16.33], [1.95, 7.8, 16.33], [0.0, 7.8, 18.29], [-1.95, 1.95, 18.29], [-1.96, 1.95, 20.2], [-0.01, 9.76, 20.22], [1.96, 7.8, 20.18], [-0.03, 7.82, 22.15], [-2.06, 1.8, 22.19], [-1.94, 1.9, 24.08], [-0.06, 9.74, 24.39], [1.79, 7.77, 24.37], [-6.43, 5.72, 38.21], [-1.24, 1.23, 38.0], [-4.57, 6.66, 38.08], [1.5, 4.36, 37.8], [2.59, 6.6, 37.26], [-3.01, 10.11, 37.32], [-0.32, 2.94, 36.8], [-7.1, 4.33, 36.53], [-3.81, 8.17, 36.63], [-5.77, 6.72, 36.01], [1.97, 5.09, 35.76], [2.35, 8.51, 35.58], [-4.07, 10.16, 35.08], [-5.48, 4.83, 35.02], [-3.64, 6.24, 34.66], [0.33, 1.79, 34.35], [-2.55, 8.51, 34.19], [-5.15, 8.03, 33.87], [3.1, 7.74, 33.6], [-6.37, 3.5, 33.43], [-5.28, 5.62, 32.88], [0.89, 3.3, 32.75], [-4.28, 9.76, 32.48], [-3.14, 7.35, 32.18], [0.11, 1.28, 31.98], [-1.96, 9.65, 31.69], [-5.84, 4.09, 31.28], [-5.39, 7.58, 31.22], [-0.17, 3.4, 30.72], [2.36, 5.83, 30.63], [-3.69, 11.06, 30.22], [-3.52, 8.59, 29.94], [-6.43, 5.6, 29.76], [-1.26, 1.17, 29.47], [-4.69, 6.78, 29.19], [1.49, 4.52, 29.05], [2.53, 6.61, 28.36], [-3.03, 10.04, 28.27], [-0.3, 2.96, 28.18], [-7.23, 4.36, 27.85], [-3.81, 8.05, 27.55], [-5.89, 6.73, 27.32], [1.99, 5.05, 26.84], [1.8, 8.18, 26.33], [-4.06, 10.17, 26.19], [-5.65, 4.77, 26.37], [-3.8, 5.89, 25.95], [0.16, 1.67, 25.8], [-2.53, 3.77, 38.21], [-5.14, 3.18, 38.0], [-0.67, 4.71, 38.08], [-2.4, 6.31, 37.8], [-1.31, 8.55, 37.26], [0.89, 8.16, 37.32], [-4.22, 4.89, 36.8], [-3.2, 2.38, 36.53], [0.09, 6.22, 36.63], [-1.87, 4.77, 36.01], [-1.93, 7.04, 35.76], [-1.55, 10.46, 35.58], [-0.17, 8.21, 35.08], [-1.57, 2.88, 35.02], [0.26, 4.29, 34.66], [-3.57, 3.74, 34.35], [1.35, 6.56, 34.19], [-1.25, 6.08, 33.87], [-0.8, 9.69, 33.6], [-2.47, 1.55, 33.43], [-1.38, 3.67, 32.88], [-3.01, 5.25, 32.75], [-0.38, 7.8, 32.48], [0.76, 5.39, 32.18], [-3.79, 3.23, 31.98], [1.95, 7.7, 31.69], [-1.94, 2.14, 31.28], [-1.49, 5.63, 31.22], [-4.07, 5.33, 30.71], [-1.54, 7.78, 30.62], [0.22, 9.12, 30.23], [0.38, 6.65, 29.94], [-2.53, 3.67, 29.76], [-5.2, 3.08, 29.46], [-0.77, 4.87, 29.18], [-2.43, 6.42, 29.05], [-1.31, 8.48, 28.3], [0.94, 8.15, 28.32], [-4.31, 4.87, 28.14], [-3.27, 2.39, 27.86], [0.06, 6.3, 27.51], [-1.98, 4.7, 27.3], [-2.04, 6.9, 26.82], [-5.41, 2.73, 26.85], [-0.85, 8.31, 25.7], [-1.58, 2.66, 26.55], [0.17, 4.33, 25.97], [-3.35, 3.42, 25.56]], "relaxed_positions_A": [[-3.9, 3.9, 6.79], [-1.95, 5.85, 6.59], [-1.95, 5.85, 8.49], [-3.9, 5.85, 8.53], [-1.95, 3.9, 8.53], [-3.9, 3.9, 10.54], [-1.95, 5.85, 10.5], [-1.95, 5.85, 12.43], [-3.9, 5.85, 12.43], [-1.95, 3.9, 12.43], [-3.9, 3.9, 14.38], [-1.95, 5.85, 14.38], [-1.95, 5.85, 16.33], [-3.9, 5.85, 16.33], [-1.95, 3.9, 16.33], [-3.9, 3.9, 18.29], [-1.95, 5.85, 18.29], [-1.94, 5.88, 20.22], [-3.88, 5.85, 20.22], [-1.94, 3.89, 20.29], [-3.88, 3.92, 22.14], [-1.87, 5.95, 22.21], [-1.9, 5.83, 24.12], [-3.86, 5.99, 24.04], [-2.09, 3.92, 23.96], [-3.9, 7.81, 6.79], [-1.95, 9.75, 6.59], [-1.95, 9.76, 8.49], [-3.9, 9.75, 8.53], [-1.95, 7.8, 8.53], [-3.9, 7.8, 10.54], [-1.95, 9.75, 10.5], [-1.95, 9.76, 12.43], [-3.9, 9.76, 12.43], [-1.95, 7.8, 12.43], [-3.9, 7.8, 14.38], [-1.95, 9.76, 14.38], [-1.95, 9.76, 16.33], [-3.9, 9.76, 16.33], [-1.95, 7.8, 16.33], [-3.9, 7.8, 18.29], [-1.95, 9.76, 18.29], [-1.95, 9.76, 20.24], [-3.91, 9.76, 20.24], [-1.94, 7.8, 20.18], [-3.87, 7.82, 22.21], [-2.02, 9.64, 22.18], [-1.96, 9.88, 24.12], [-3.9, 9.83, 24.28], [-1.7, 7.84, 24.17], [-7.8, 3.9, 6.79], [-5.86, 5.85, 6.59], [-5.85, 5.85, 8.49], [-0.0, 1.95, 8.53], [-5.85, 3.9, 8.53], [-7.8, 3.9, 10.54], [-5.85, 5.85, 10.5], [-5.85, 5.85, 12.43], [0.0, 1.95, 12.43], [-5.85, 3.9, 12.43], [0.0, 0.0, 14.38], [-5.85, 5.85, 14.38], [-5.85, 5.85, 16.33], [0.0, 1.95, 16.33], [-5.85, 3.9, 16.33], [0.0, 0.0, 18.29], [-5.85, 5.85, 18.29], [-5.84, 5.87, 20.23], [-0.0, 1.95, 20.24], [-5.86, 3.9, 20.25], [-7.79, 3.89, 22.16], [-5.8, 5.91, 22.11], [-5.79, 5.88, 24.02], [0.0, 1.91, 23.94], [-5.82, 3.93, 23.76], [0.0, 3.9, 6.79], [1.95, 5.85, 6.59], [1.95, 5.85, 8.49], [-0.0, 5.85, 8.53], [-5.85, 7.8, 8.53], [0.0, 3.9, 10.54], [1.95, 5.85, 10.5], [1.95, 5.85, 12.43], [0.0, 5.85, 12.43], [1.95, 3.9, 12.43], [0.0, 3.9, 14.38], [1.95, 5.85, 14.38], [1.95, 5.85, 16.33], [0.0, 5.85, 16.33], [1.95, 3.9, 16.33], [0.0, 3.9, 18.29], [1.95, 5.85, 18.29], [1.95, 5.87, 20.22], [0.01, 5.85, 20.23], [1.95, 3.93, 20.24], [0.01, 3.9, 22.19], [1.94, 6.0, 22.26], [1.93, 5.77, 24.17], [-0.01, 5.56, 24.3], [-5.81, 7.8, 23.93], [0.0, 7.81, 6.79], [-1.95, 1.95, 6.59], [-1.95, 1.95, 8.49], [-0.0, 9.75, 8.53], [1.95, 7.8, 8.53], [0.0, 7.8, 10.54], [-1.95, 1.95, 10.5], [-1.95, 1.95, 12.43], [-3.9, 1.95, 12.43], [1.95, 7.8, 12.43], [0.0, 7.8, 14.38], [-1.95, 1.95, 14.38], [-1.95, 1.95, 16.33], [-3.9, 1.95, 16.33], [1.95, 7.8, 16.33], [0.0, 7.8, 18.29], [-1.95, 1.95, 18.29], [-1.94, 1.94, 20.22], [-0.01, 9.76, 20.25], [1.95, 7.8, 20.17], [-0.02, 7.83, 22.2], [-1.98, 1.8, 22.17], [-1.96, 1.88, 24.07], [-0.01, 9.89, 24.11], [1.76, 7.8, 24.38], [-6.48, 5.66, 38.28], [-1.29, 1.17, 38.06], [-4.62, 6.6, 38.14], [1.45, 4.3, 37.86], [2.54, 6.54, 37.32], [-3.07, 10.05, 37.38], [-0.38, 2.88, 36.86], [-7.15, 4.27, 36.59], [-3.86, 8.11, 36.7], [-5.83, 6.66, 36.07], [1.92, 5.03, 35.82], [2.3, 8.45, 35.65], [-4.12, 10.1, 35.14], [-5.53, 4.77, 35.08], [-3.7, 6.18, 34.72], [0.28, 1.73, 34.42], [-2.6, 8.45, 34.25], [-5.21, 7.97, 33.93], [3.04, 7.68, 33.66], [-6.43, 3.44, 33.5], [-5.34, 5.56, 32.94], [0.84, 3.24, 32.81], [-4.33, 9.7, 32.54], [-3.19, 7.29, 32.24], [0.05, 1.22, 32.04], [-2.01, 9.59, 31.75], [-5.89, 4.03, 31.34], [-5.44, 7.52, 31.29], [-0.22, 3.32, 30.76], [2.31, 5.78, 30.69], [-3.74, 11.01, 30.26], [-3.58, 8.53, 29.99], [-6.5, 5.52, 29.78], [-1.3, 1.12, 29.53], [-4.76, 6.72, 29.25], [1.43, 4.46, 29.12], [2.47, 6.56, 28.38], [-3.05, 10.01, 28.33], [-0.37, 2.89, 28.2], [-7.32, 4.29, 27.83], [-3.87, 8.01, 27.61], [-5.95, 6.71, 27.35], [1.95, 5.02, 26.87], [1.73, 8.12, 26.36], [-4.07, 10.11, 26.21], [-5.72, 4.74, 26.4], [-3.86, 5.83, 25.95], [0.13, 1.71, 25.8], [-2.58, 3.71, 38.28], [-5.19, 3.13, 38.06], [-0.72, 4.65, 38.14], [-2.45, 6.25, 37.86], [-1.36, 8.49, 37.32], [0.83, 8.1, 37.38], [-4.28, 4.83, 36.86], [-3.25, 2.32, 36.59], [0.04, 6.16, 36.7], [-1.93, 4.71, 36.07], [-1.99, 6.98, 35.82], [-1.6, 10.4, 35.65], [-0.22, 8.15, 35.14], [-1.63, 2.82, 35.08], [0.2, 4.23, 34.72], [-3.62, 3.68, 34.42], [1.3, 6.5, 34.25], [-1.3, 6.02, 33.93], [-0.86, 9.63, 33.66], [-2.53, 1.49, 33.5], [-1.44, 3.61, 32.94], [-3.06, 5.19, 32.81], [-0.43, 7.75, 32.54], [0.71, 5.34, 32.24], [-3.85, 3.17, 32.04], [1.89, 7.64, 31.75], [-1.99, 2.08, 31.34], [-1.54, 5.57, 31.29], [-4.13, 5.26, 30.76], [-1.6, 7.72, 30.69], [0.16, 9.06, 30.28], [0.32, 6.59, 29.99], [-2.59, 3.59, 29.79], [-5.23, 3.03, 29.52], [-0.82, 4.79, 29.24], [-2.49, 6.35, 29.12], [-1.38, 8.43, 28.36], [0.9, 8.1, 28.38], [-4.37, 4.82, 28.16], [-3.34, 2.32, 27.86], [-0.01, 6.26, 27.55], [-2.02, 4.63, 27.36], [-2.14, 6.79, 26.9], [-5.48, 2.69, 26.84], [-0.91, 8.19, 25.88], [-1.67, 2.6, 26.57], [0.13, 4.34, 25.96], [-3.43, 3.38, 25.56]], "largest_force_eV_per_A": 0.072}, "notes_on_the_results": {"warnings": ["The Fermi level has reached r²SCAN's own conduction band, whose carriers hold it back, so the barriers are less sure. The edges are read just behind the relaxed atoms."]}, "run_times": ["structure search with the learned potential PET-MAD and D3 (221 atoms): 927 s on 16 vCPUs (AMD EPYC).", "r²SCAN+rVV10 potentials and edges of a bulk crystal in our DFT code (5 atoms): 4 s on 16 vCPUs (AMD EPYC).", "HSE06 band edges of a bulk crystal in our DFT code (5 atoms): 5 s on 16 vCPUs (Intel Xeon).", "r²SCAN+rVV10 relaxation of a slab in our DFT code, 7 runs (96 to 221 atoms): 52 to 900 s each on 16 vCPUs (AMD EPYC).", "r²SCAN+rVV10 single point of a slab in our DFT code, 3 runs (221 atoms): 405 to 532 s each on 60 vCPUs (AMD EPYC, Intel Xeon).", "r²SCAN+rVV10 single point of a slab in our DFT code, 4 runs (96 to 125 atoms): 140 to 798 s each on 16 vCPUs (Intel Xeon)."]}